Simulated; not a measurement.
{"series": "Pairs of an interstitial Cu with a defect on a site of O in α-Al2O3, at the charge +1", "what_changes": "the partner", "about": "These values are gathered from the members' own records, and the series may have further members that aren't given here. A pair of members is compared in the methods that have both. The methods disagree on it if two put it in opposite orders, each by more than any stated margin, and it's otherwise too close to tell if one is within that margin. Signs are counted likewise. A percentage is null where the mean size is within the margin. Agreement between methods doesn't show that they're right.", "quantities": [{"quantity": "the relaxation volume with the Fermi level tied to the conduction band's edge, in Å³", "methods_and_checks": ["Plane-wave PAW DFT, from supercells' stresses, with each method on its own lattice. Against measurements, and as a share of their mean size, HSE06 missed the volumes of 12 dopants in Si, Ge, GaAs and diamond by 20% on average, the pressure shifts of 16 levels in Si, Ge, GaAs and InP by 19%, and the traceless dipoles of 6 defects in Si and diamond by 26%, with every clear sign right. Most of those levels' shifts are largely the band's own. No other host was checked, and so no oxide or nitride."], "members": [{"member": "C on a site of O", "HSE06": 23.2, "DD-r²SCAN": 22.8, "r²SCAN": 23.1}, {"member": "N on a site of O", "HSE06": 20.2, "DD-r²SCAN": 19.8, "r²SCAN": 20.1}], "agreement": {"margin": 0.7, "all methods": {"on_each_member's_sign": {"agree": 2, "disagree": 0}, "on_each_pair's_order": {"agree": 1, "disagree": 0}}, "DD-r²SCAN against HSE06": {"on_each_member's_sign": {"agree": 2, "disagree": 0}, "on_each_pair's_order": {"agree": 1, "disagree": 0}, "mean_difference": -0.4, "mean_absolute_difference_as_percent_of_the_mean_size": 1.8, "mean_absolute_difference_in_changes_between_members_as_percent_of_their_mean_size": 0.0}, "r²SCAN against HSE06": {"on_each_member's_sign": {"agree": 2, "disagree": 0}, "on_each_pair's_order": {"agree": 1, "disagree": 0}, "mean_difference": -0.1, "mean_absolute_difference_as_percent_of_the_mean_size": 0.5, "mean_absolute_difference_in_changes_between_members_as_percent_of_their_mean_size": 0.0}}}]}